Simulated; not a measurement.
{"material": "P-3m1 Ti₂O(0001) on F-43m CdSe(111)A", "family": "metals on semiconductors and insulators", "design": {"substrate": "CdSe F-43m", "film": "Ti2O", "fit": 1}, "method": "One abrupt interface between two stoichiometric slabs in vacuum, at 0 K, with the film strained to the substrate. Indices are on the axes of each space group's standard setting. Each crystal was relaxed beforehand in r²SCAN+rVV10 in VASP. The learned potential PET-MAD ranked its faces and endings, and with D3 chose the arrangement, and but for magnetic metals and some other magnets set the film's thinning and inner displacements and each slab's far face, which DFT holds as they are. r²SCAN+rVV10 in our DFT code (PAW, 480 eV, dipole correction) relaxed up to 6 Å on each side of the interface, and the same atoms of each slab alone, for up to three pairs of endings. The values are those of the pair with the highest work of separation less the cost of its two cuts, which is the potential's less what the bare slabs gain in DFT. Band edges are those of the unstrained bulk crystals in HSE06, plus any spin–orbit shift from r²SCAN in VASP, lined up by the atoms' potentials in each slab's middle, and followed to the interface along any field there.", "check_against_measurements": {"summary": "The barriers were compared with published measurements on 249 pairs, whatever face was measured and with a pair's two barriers related by its measured gap, and were 0.45 eV off for electrons and 0.53 for holes (root mean square), with the largest misses on wide gaps. Their differences between two substrates under one metal beat predicting none, though for electrons only narrowly without the gaps of over 5 eV, but those between two metals on one substrate didn't: they were 0.44 eV off against 0.38, though 70% of those measured at 0.2 eV or more had the right sign. The works were compared with those of 62 pairs, mostly from liquid drops on ceramics or glass and then raised by 28% (the median by which the solid metals' calculated surface energies exceed their liquids' measured surface tensions), and were 0.76 J/m² too high on average, most of all on nitrides, SiC and diamond, and their differences were worse than predicting none (1.04 against 0.54 J/m²). The dipole is unchecked. Where two metals' barriers were calculated to differ by 0.65 eV or more, the measured difference was typically a third of that, so a ranking of metals is the calculation's, and may not hold in real contacts. The 25 electron barriers that were calculated at 0.6 eV or less, with 1.5 eV or more for holes, were 0.5 eV too low on average. About a fifth of the library was added after this comparison: most of its magnets, ordered alloys and semimetals, every crystal of over 24 atoms, and those with Pr, Nd or a noble gas. Eleven electron barriers with those metals, seven of them Cr's, were then 0.77 eV off, or 0.43 without Cr on BN, which was 2.2 eV too low. Three more were stopped unfinished.", "properties": {"electron barrier": {"bar": "missed, with an error in a change of substrate of 0.63 eV, against a bar of 0.40 and 1.31 for predicting no change", "least_change_taken_as_resolved": "0.65 eV"}, "hole barrier": {"bar": "missed, with an error in a change of substrate of 0.80 eV, against a bar of 0.40 and 1.71 for predicting no change", "least_change_taken_as_resolved": "0.8 eV"}}, "failed": {"a barrier's change between two metals on one substrate": "an error of 0.44 eV, against a bar of 0.40 and 0.38 for predicting no change", "work of separation": "an error in a change of 1.04 J/m², against a bar of 0.45 and 0.54 for predicting no change"}}, "known_limit": "Against measurements of liquid metals on crystals with a gap, this method's works of separation did worse than predicting no change. They are those of ideal, clean faces, and can be many times the measured ones, above all on diamond, SiC and nitrides. Our DFT code often warns that a k-mesh, which is shifted off Γ, lacks the crystal's symmetry. For 107 bulk crystals with that warning, the HSE06 gaps were within 0.1 eV of VASP's. Its effect on the slabs is untested.", "warnings": ["Nothing tests how far the two crystals would react in time, or whether this interface could be grown. Other faces, endings or oxygen contents can give very different values."], "caution": "Some of these results are doubtful; see the notes after them.", "substrate": {"formula": "CdSe", "space_group": "F-43m", "lattice_lengths_A": [6.111, 6.111, 6.111], "face": "(111)A", "cells_in_the_ending": 4, "outer_planes_before_relaxing": "Cd₃, Se₄ at 0.9 Å", "on_the_relaxed_bare_face": "each element's outermost atom lies at a depth of 0.0 Å for Cd and 0.0 Å for Se", "hse06_gap_eV": 1.39, "r2scan_rvv10_gap_without_spin_orbit_coupling_eV": 1.01, "spin_orbit_coupling_included": true, "bare_ionisation_energy_eV": 5.53, "bare_electron_affinity_eV": 4.14}, "film": {"formula": "Ti2O", "space_group": "P-3m1", "lattice_lengths_A": [2.948, 2.948, 4.814], "face": "(0001)", "cells_in_the_ending": 1, "outer_planes_before_relaxing": "Ti, Ti at 2.2 Å", "on_the_relaxed_bare_face": "each element's outermost atom lies at a depth of 0.0 Å for Ti and 3.5 Å for O", "note": "The lattice lengths are the unstrained crystal's, and the bare levels the strained film's.", "bare_work_function_eV": 4.79}, "fit": "9 cells of Ti₂O(0001) on 4 of CdSe(111)A, with [2-1-10] along [10-1], in 64.7 Å² and 137 atoms; the film is strained by −2.3% and −2.3% in the plane and +1.7% along its normal", "values": {"electron_barrier_eV": -0.48, "hole_barrier_eV": 1.87, "work_of_separation_J_per_m2": 2.44, "shortest_distance_across_A": 2.41, "interface_dipole_eV": 1.14}, "standard_errors": {"electron_barrier_eV": 0.48, "hole_barrier_eV": 0.48, "interface_dipole_eV": 0.48}, "definitions": {"electron_barrier_eV": "The substrate's conduction edge less the Fermi level.", "hole_barrier_eV": "The Fermi level less the substrate's valence edge.", "work_of_separation_J_per_m2": "The energy to part the interface into two relaxed slabs, with the film still strained.", "shortest_distance_across_A": "The shortest distance between an atom of the substrate and one of the film.", "interface_dipole_eV": "How far joining raises the film's levels against the substrate's, from where a common vacuum level puts them.", "standard_errors": "Rough allowances for tied endings, a field in a slab, charge in r²SCAN's bands or a semimetal's gap on the k-mesh. They aren't statistical, and leave out the method's own error."}, "search": ["the learned potential PET-MAD, with D3's dispersion, relaxed 64 placings of 4 pairs of endings, and has a work of separation of 2.65 J/m² for this one", "CdSe(111)A is made neutral by a partly filled outer plane, and ends, before relaxing and in 4 cells of its face, in Cd₃, Se₄ at 0.9 Å", "Ti₂O ends, before relaxing and in one cell of its face, in Ti, Ti at 2.2 Å"], "other_endings": ["in the same DFT with CdSe ending in Se, Cd₄ at 2.6 Å, which ranks 0.55 J/m² behind: electron barrier 0.13 eV, hole barrier 1.26 eV, dipole −0.09 eV and work of separation 2.00 J/m², with a bare ionisation energy of 6.15 eV for CdSe and Ti–Se nearest across (its joined cell's furthest atom, of Se, moved 2.21 Å; less sure, for charge in r²SCAN's own bands, a rearranged joined cell and a rearranged bare slab)"], "bonding": "shortest distance across 2.41 Å (Ti–Se, the film's atom first); contacts within 1.17 times their covalent radii and 0.7 Å of both atoms' shortest: Ti–Se 21.6 per nm² at 2.41–3.07 Å, Ti–Cd 10.8 per nm² at 2.76–3.01 Å", "structure": {"cell_A": [[8.642, 0.0, 0.0], [-4.321, 7.484, 0.0], [0.0, 0.0, 50.4]], "symbols": "Cd Se Se Se Se Cd Cd Cd Cd Se Se Se Se Cd Cd Cd Cd Se Se Se Se Cd Cd Cd Cd Se Se Se Se Cd Cd Cd Cd Se Se Se Se Cd Cd Cd Cd Se Se Se Se Cd Cd Cd Cd Se Se Se Se Cd Cd Cd O Ti Ti O Ti Ti O Ti Ti O Ti Ti O Ti Ti O Ti Ti O Ti Ti O Ti Ti O Ti Ti O Ti Ti O Ti Ti O Ti Ti O Ti Ti O Ti Ti O Ti Ti O Ti Ti O Ti Ti O Ti Ti O Ti Ti O Ti Ti O Ti Ti O Ti Ti O Ti Ti O Ti Ti O Ti Ti O Ti Ti O Ti Ti", "substrate_atoms": 56, "positions_from_the_learned_potential_A": [[6.51, 1.25, 6.63], [2.17, 6.33, 7.65], [4.42, 2.44, 7.66], [-2.16, 6.24, 7.45], [-0.07, 2.45, 7.68], [-4.14, 7.38, 8.64], [-2.15, 3.95, 8.64], [-0.17, 7.38, 8.63], [2.19, 3.74, 8.34], [-4.32, 7.48, 11.26], [-2.16, 3.75, 11.26], [-0.0, 7.48, 11.26], [2.16, 3.74, 11.06], [2.16, 1.25, 12.08], [0.0, 4.99, 12.08], [6.48, 1.25, 12.08], [4.32, 4.99, 12.08], [2.16, 1.25, 14.72], [0.0, 4.99, 14.72], [6.48, 1.25, 14.72], [4.32, 4.99, 14.72], [4.32, 2.49, 15.6], [2.16, 6.24, 15.6], [0.0, 2.49, 15.6], [-2.16, 6.24, 15.6], [4.32, 2.49, 18.25], [2.16, 6.24, 18.25], [0.0, 2.49, 18.25], [-2.16, 6.24, 18.25], [-2.16, 3.74, 19.13], [0.0, -0.0, 19.13], [2.16, 3.74, 19.13], [-0.0, 7.48, 19.13], [-2.16, 3.74, 21.78], [0.0, -0.0, 21.78], [2.16, 3.74, 21.78], [-0.0, 7.48, 21.78], [0.0, 4.99, 22.66], [2.16, 1.25, 22.66], [4.32, 4.99, 22.66], [6.48, 1.25, 22.66], [-0.03, 4.6, 25.43], [2.27, 1.25, 25.33], [4.47, 5.02, 25.37], [6.24, 1.11, 25.29], [2.13, 6.03, 26.12], [4.33, 2.59, 26.46], [-1.93, 6.28, 26.21], [-0.11, 1.91, 26.15], [-0.2, 1.13, 28.86], [6.15, 3.68, 28.69], [-1.24, 7.07, 28.86], [2.83, 3.19, 28.79], [0.3, 4.4, 28.23], [1.57, 7.23, 28.48], [4.1, 5.77, 28.31], [7.56, 1.28, 43.77], [0.36, 0.44, 42.85], [3.24, 7.09, 40.49], [7.56, 1.27, 39.2], [0.36, 0.44, 37.87], [3.24, 7.1, 35.62], [7.55, 1.31, 34.3], [0.33, 0.52, 33.0], [3.21, 7.06, 30.81], [1.8, 1.28, 43.77], [3.24, 0.44, 42.85], [-2.52, 7.09, 40.49], [1.8, 1.27, 39.2], [3.24, 0.44, 37.87], [-2.52, 7.1, 35.63], [1.79, 1.29, 34.31], [3.2, 0.39, 33.04], [-2.81, 7.15, 30.71], [4.68, 1.28, 43.77], [6.12, 0.44, 42.85], [0.36, 7.09, 40.49], [4.68, 1.27, 39.2], [6.12, 0.44, 37.87], [0.36, 7.1, 35.63], [4.67, 1.28, 34.31], [6.11, 0.44, 33.03], [0.34, 7.13, 30.9], [4.68, 6.26, 43.77], [-2.52, 5.43, 42.85], [4.68, 4.6, 40.49], [4.68, 6.26, 39.2], [-2.52, 5.43, 37.87], [4.68, 4.61, 35.62], [4.69, 6.29, 34.29], [-2.54, 5.45, 32.95], [4.63, 4.43, 30.7], [-1.08, 6.26, 43.77], [0.36, 5.43, 42.85], [-1.08, 4.6, 40.49], [-1.08, 6.26, 39.2], [0.36, 5.43, 37.87], [-1.08, 4.6, 35.62], [-1.08, 6.23, 34.3], [0.38, 5.39, 32.99], [-1.13, 4.78, 30.66], [1.8, 6.26, 43.77], [3.24, 5.43, 42.85], [1.8, 4.6, 40.49], [1.8, 6.26, 39.2], [3.24, 5.43, 37.87], [1.8, 4.6, 35.62], [1.8, 6.26, 34.3], [3.27, 5.44, 33.0], [1.83, 4.72, 30.68], [6.12, 3.77, 43.77], [-1.08, 2.94, 42.85], [6.12, 2.1, 40.49], [6.12, 3.77, 39.2], [-1.08, 2.94, 37.87], [6.12, 2.11, 35.62], [6.11, 3.78, 34.27], [-1.09, 2.97, 32.95], [6.29, 2.01, 30.61], [0.36, 3.77, 43.77], [1.8, 2.94, 42.85], [0.36, 2.1, 40.49], [0.36, 3.77, 39.2], [1.8, 2.94, 37.87], [0.36, 2.11, 35.63], [0.36, 3.76, 34.3], [1.87, 2.97, 33.01], [0.5, 2.39, 30.79], [3.24, 3.77, 43.77], [4.68, 2.94, 42.85], [3.24, 2.1, 40.49], [3.24, 3.77, 39.2], [4.68, 2.94, 37.87], [3.24, 2.11, 35.63], [3.27, 3.78, 34.3], [4.7, 2.88, 32.95], [3.25, 1.87, 30.78]], "relaxed_positions_A": [[6.51, 1.25, 6.63], [2.17, 6.33, 7.65], [4.42, 2.44, 7.66], [-2.16, 6.24, 7.45], [-0.07, 2.45, 7.68], [-4.14, 7.38, 8.64], [-2.15, 3.95, 8.64], [-0.17, 7.38, 8.63], [2.19, 3.74, 8.34], [-4.32, 7.48, 11.26], [-2.16, 3.75, 11.26], [-0.0, 7.48, 11.26], [2.16, 3.74, 11.06], [2.16, 1.25, 12.08], [0.0, 4.99, 12.08], [6.48, 1.25, 12.08], [4.32, 4.99, 12.08], [2.16, 1.25, 14.72], [0.0, 4.99, 14.72], [6.48, 1.25, 14.72], [4.32, 4.99, 14.72], [4.32, 2.49, 15.6], [2.16, 6.24, 15.6], [0.0, 2.49, 15.6], [-2.16, 6.24, 15.6], [4.32, 2.49, 18.25], [2.16, 6.24, 18.25], [0.0, 2.49, 18.25], [-2.16, 6.24, 18.25], [-2.16, 3.74, 19.13], [0.0, 0.0, 19.13], [2.16, 3.74, 19.13], [0.0, 7.48, 19.13], [-2.16, 3.74, 21.78], [0.0, 0.0, 21.78], [2.16, 3.74, 21.78], [0.0, 7.48, 21.78], [0.0, 4.99, 22.66], [2.16, 1.25, 22.66], [4.32, 4.99, 22.66], [6.48, 1.25, 22.66], [-0.05, 4.65, 25.35], [2.28, 1.25, 25.33], [4.42, 5.0, 25.33], [6.28, 1.14, 25.27], [2.1, 6.06, 26.17], [4.38, 2.58, 26.5], [-2.0, 6.24, 26.17], [-0.08, 2.03, 26.14], [-0.18, 1.16, 28.82], [6.13, 3.71, 28.71], [-1.29, 7.01, 28.84], [2.82, 3.19, 28.84], [0.38, 4.59, 28.29], [1.5, 7.57, 28.41], [3.99, 5.8, 28.35], [7.56, 1.27, 43.79], [0.35, 0.44, 42.87], [3.24, 7.09, 40.52], [7.56, 1.27, 39.22], [0.36, 0.44, 37.89], [3.24, 7.09, 35.66], [7.55, 1.29, 34.33], [0.33, 0.49, 33.0], [3.21, 7.08, 30.83], [1.79, 1.27, 43.79], [3.23, 0.44, 42.87], [-2.52, 7.09, 40.52], [1.8, 1.27, 39.22], [3.24, 0.44, 37.89], [-2.52, 7.09, 35.66], [1.79, 1.27, 34.33], [3.2, 0.39, 33.03], [-2.77, 7.13, 30.76], [4.67, 1.27, 43.79], [6.12, 0.44, 42.87], [0.36, 7.09, 40.52], [4.68, 1.27, 39.22], [6.12, 0.44, 37.89], [0.36, 7.08, 35.66], [4.67, 1.26, 34.34], [6.1, 0.44, 33.03], [0.36, 7.11, 30.89], [4.67, 6.26, 43.79], [-2.53, 5.43, 42.87], [4.68, 4.59, 40.52], [4.68, 6.26, 39.22], [-2.52, 5.43, 37.89], [4.69, 4.59, 35.66], [4.69, 6.27, 34.33], [-2.55, 5.43, 32.97], [4.61, 4.46, 30.75], [-1.09, 6.26, 43.79], [0.35, 5.43, 42.87], [-1.08, 4.59, 40.52], [-1.08, 6.26, 39.22], [0.36, 5.43, 37.89], [-1.08, 4.59, 35.66], [-1.09, 6.23, 34.33], [0.37, 5.39, 33.0], [-1.11, 4.72, 30.72], [1.79, 6.26, 43.79], [3.23, 5.43, 42.87], [1.8, 4.59, 40.52], [1.8, 6.26, 39.22], [3.24, 5.43, 37.89], [1.8, 4.59, 35.66], [1.8, 6.25, 34.34], [3.26, 5.44, 33.01], [1.82, 4.67, 30.78], [6.12, 3.77, 43.79], [-1.09, 2.94, 42.87], [6.12, 2.1, 40.52], [6.12, 3.76, 39.22], [-1.08, 2.93, 37.89], [6.12, 2.1, 35.66], [6.12, 3.76, 34.31], [-1.09, 2.95, 32.97], [6.25, 2.01, 30.68], [0.35, 3.77, 43.79], [1.79, 2.94, 42.87], [0.36, 2.1, 40.52], [0.36, 3.76, 39.22], [1.8, 2.93, 37.89], [0.36, 2.1, 35.66], [0.36, 3.75, 34.33], [1.86, 2.95, 33.01], [0.51, 2.33, 30.81], [3.23, 3.77, 43.79], [4.68, 2.94, 42.87], [3.24, 2.1, 40.52], [3.24, 3.76, 39.22], [4.68, 2.93, 37.89], [3.24, 2.1, 35.66], [3.27, 3.76, 34.33], [4.69, 2.89, 32.97], [3.28, 1.87, 30.81]], "largest_force_eV_per_A": 0.067}, "notes_on_the_results": {"warnings": ["CdSe's bare levels, and so the dipole, are those of its partly filled plane, and may be far from a real surface's. So may the line-up, where the crystals hardly bond.", "The Fermi level has reached r²SCAN's own conduction band, whose carriers hold it back, so the barriers are less sure. The edges are read just behind the relaxed atoms.", "A negative barrier's size isn't reliable, since the edges were corrected after the charge had settled, and the k-mesh misses the band's extremum. It means that there is little or no barrier, and that the other is about the gap.", "The joined cell has rearranged, moving an atom of Se in CdSe by 3.1 Å, and another search could end elsewhere."]}, "run_times": ["structure search with the learned potential PET-MAD and D3 (137 atoms): 317 s on 16 vCPUs (AMD EPYC).", "r²SCAN+rVV10 potentials and edges of a bulk crystal in our DFT code (2 atoms): 6 s on 16 vCPUs (Intel Xeon).", "HSE06 band edges of a bulk crystal in our DFT code (2 atoms): 11 s on 16 vCPUs (Intel Xeon).", "r²SCAN+rVV10 relaxation of a slab in our DFT code, 5 runs (56 to 137 atoms): 33 to 583 s each on 16 vCPUs (AMD EPYC).", "r²SCAN+rVV10 single point of a slab in our DFT code, 5 runs (56 to 137 atoms): 73 to 516 s each on 16 vCPUs (AMD EPYC)."]}